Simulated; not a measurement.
{"formula": "Zn3Al9S16", "space_group": "R3m", "property": "Bader charges", "method": {"name": "r²SCAN, with Bader's analysis of the density", "program": "our DFT code", "known_error": "In our tests on over 100 crystals, our DFT code's and VASP's mean charges of an element differed by 0.01 e in the median, and by about 0.3 e at most, in perchlorates, where our DFT code's match a calculation with all the electrons."}, "notes": ["Sites are numbered by element in the order of the structure's list, and are given only where an element's atoms differ by 0.05 e or more.", "A Bader charge is not an oxidation state: in a salt it's usually smaller, and in an alloy it also counts how the atoms share the space.", "Our own script averages the atoms' charges, and gives any maximum of the density on a bond between two like atoms of a non-metal or metalloid to those atoms.", "Electrons between the atoms, as in an electride, count as an atom's unless the density has a maximum there."], "values": {"mean_charges_e": {"Zn": 0.98, "Al": 2.34, "S": -1.5}, "charges_of_unlike_sites_e": {"Al1": 2.33, "Al2": 2.31, "Al3": 2.36, "Al4": 2.34, "Al5": 2.36, "S1": -1.45, "S2": -1.45, "S3": -1.63, "S4": -1.46, "S5": -1.45, "S6": -1.64, "S7": -1.46, "S8": -1.46}, "mean_basin_volumes_Å3": {"Zn": 13.3, "Al": 4.8, "S": 26.2}}, "structure": {"cell": {"a": 7.091, "c": 34.642}, "sites": [["Zn", "3a", 0, 0, 0], ["Zn", "3a", 0, 0, 0.125], ["Zn", "3a", 0, 0, 0.5003], ["Al", "3a", 0, 0, 0.3143], ["Al", "3a", 0, 0, 0.6242], ["Al", "3a", 0, 0, 0.8119], ["Al", "9b", 0.1642, 0.8358, 0.895], ["Al", "9b", 0.1651, 0.8349, 0.3961], ["S", "3a", 0, 0, 0.1929], ["S", "3a", 0, 0, 0.4332], ["S", "3a", 0, 0, 0.6902], ["S", "3a", 0, 0, 0.933], ["S", "9b", 0.1541, 0.8459, 0.7688], ["S", "9b", 0.1566, 0.8434, 0.2699], ["S", "9b", 0.1782, 0.8218, 0.0226], ["S", "9b", 0.1788, 0.8212, 0.5219]], "relaxed_in": "r²SCAN", "starting_structure": "a guess, made by putting other elements into another crystal's structure, and relaxing or resizing it with learned potentials"}, "ground_state": {"method": "r²SCAN", "program": "our DFT code", "energy_above_hull_meV_per_atom": 31, "magnetic_order": "none"}, "notes_on_the_results": {"notes": ["The remaining notes are on the crystal's structure and ground state.", "The ground state's Fermi level lies about 0.6 eV above a gap of about 2.7 eV, with 1 electron between them for every 28 atoms."]}, "run_times": {"this_property": ["Our DFT code, r²SCAN single point with Bader charges (28 atoms, 196 k-points): 30 s on 16 vCPUs (AMD EPYC)."]}}